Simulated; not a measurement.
{"series": "Competing phases: a (001) superlattice of perovskite SrTiO₃ and another oxide, with 1 and 3 planes of cations in turn, stress-free", "what_changes": "that oxide", "about": "These values are gathered from the members' own records, and the series may have further members that aren't given here. A pair of members is compared in the methods that have both. The methods disagree on it if two put it in opposite orders, each by more than any stated margin, and it's otherwise too close to tell if one is within that margin. Signs are counted likewise. A percentage is null where the mean size is within the margin. Agreement between methods doesn't show that they're right.", "quantities": [{"quantity": "its energy over the compounds into which it could split, in meV per formula unit", "methods_and_checks": ["DFT in VASP at 0 K, in small ordered cells, from structures that the learned potential PET-MAD proposed. Each functional has its own relaxations, but for HSE06, which is on the r²SCAN+rVV10 structures. For such cells it has no check against measurements."], "members": [{"member": "BaTiO₃", "r²SCAN+rVV10": 11.0, "PBEsol": 8.5, "LDA": 9.2, "HSE06": 13.6}, {"member": "CaTiO₃", "r²SCAN+rVV10": 40.8, "PBEsol": 35.9, "LDA": 40.5, "HSE06": 37.2}, {"member": "SrHfO₃", "r²SCAN+rVV10": 40.9, "PBEsol": 40.0, "LDA": 50.1, "HSE06": 39.4}, {"member": "SrZrO₃", "r²SCAN+rVV10": 51.5, "PBEsol": 46.8, "LDA": 59.0, "HSE06": 46.3}], "agreement": {"margin": 1.5, "all methods": {"on_each_member's_sign": {"agree": 4, "disagree": 0}, "on_each_pair's_order": {"agree": 5, "disagree": 0, "too_close_to_tell": 1}}, "PBEsol against r²SCAN+rVV10": {"on_each_member's_sign": {"agree": 4, "disagree": 0}, "on_each_pair's_order": {"agree": 5, "disagree": 0, "too_close_to_tell": 1}, "mean_difference": -3.25, "mean_absolute_difference_as_percent_of_the_mean_size": 9.0, "mean_absolute_difference_in_changes_between_members_as_percent_of_their_mean_size": 11.7}, "LDA against r²SCAN+rVV10": {"on_each_member's_sign": {"agree": 4, "disagree": 0}, "on_each_pair's_order": {"agree": 5, "disagree": 0, "too_close_to_tell": 1}, "mean_difference": 3.65, "mean_absolute_difference_as_percent_of_the_mean_size": 13.0, "mean_absolute_difference_in_changes_between_members_as_percent_of_their_mean_size": 33.6}, "HSE06 against r²SCAN+rVV10": {"on_each_member's_sign": {"agree": 4, "disagree": 0}, "on_each_pair's_order": {"agree": 5, "disagree": 0, "too_close_to_tell": 1}, "mean_difference": -1.92, "mean_absolute_difference_as_percent_of_the_mean_size": 8.9, "mean_absolute_difference_in_changes_between_members_as_percent_of_their_mean_size": 21.0}}}]}